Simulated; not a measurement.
{"material": "P6/mmm YCu₅(10-10) on Cmce KO(111)", "family": "metals on semiconductors and insulators", "design": {"substrate": "KO", "film": "YCu5", "fit": 1}, "method": "One abrupt interface between two stoichiometric slabs in vacuum, at 0 K, with the film strained to the substrate. Indices are on the axes of each space group's standard setting. Each crystal was relaxed beforehand in r²SCAN+rVV10 in VASP. The learned potential PET-MAD ranked its faces and endings, and with D3 chose the arrangement, and but for magnetic metals and some other magnets set the film's thinning and inner displacements and each slab's far face, which DFT holds as they are. r²SCAN+rVV10 in our DFT code (PAW, 480 eV, dipole correction) relaxed up to 6 Å on each side of the interface, and the same atoms of each slab alone, for up to three pairs of endings. The values are those of the pair with the highest work of separation less the cost of its two cuts, which is the potential's less what the bare slabs gain in DFT. Band edges are those of the unstrained bulk crystals in HSE06, plus any spin–orbit shift from r²SCAN in VASP, lined up by the atoms' potentials in each slab's middle, and followed to the interface along any field there.", "check_against_measurements": {"summary": "The barriers were compared with published measurements on 249 pairs, whatever face was measured and with a pair's two barriers related by its measured gap, and were 0.45 eV off for electrons and 0.53 for holes (root mean square), with the largest misses on wide gaps. Their differences between two substrates under one metal beat predicting none, though for electrons only narrowly without the gaps of over 5 eV, but those between two metals on one substrate didn't: they were 0.44 eV off against 0.38, though 70% of those measured at 0.2 eV or more had the right sign. The works were compared with those of 62 pairs, mostly from liquid drops on ceramics or glass and then raised by 28% (the median by which the solid metals' calculated surface energies exceed their liquids' measured surface tensions), and were 0.76 J/m² too high on average, most of all on nitrides, SiC and diamond, and their differences were worse than predicting none (1.04 against 0.54 J/m²). The dipole is unchecked. Where two metals' barriers were calculated to differ by 0.65 eV or more, the measured difference was typically a third of that, so a ranking of metals is the calculation's, and may not hold in real contacts. The 25 electron barriers that were calculated at 0.6 eV or less, with 1.5 eV or more for holes, were 0.5 eV too low on average. About a fifth of the library was added after this comparison: most of its magnets, ordered alloys and semimetals, every crystal of over 24 atoms, and those with Pr, Nd or a noble gas. Eleven electron barriers with those metals, seven of them Cr's, were then 0.77 eV off, or 0.43 without Cr on BN, which was 2.2 eV too low. Three more were stopped unfinished.", "properties": {"electron barrier": {"bar": "missed, with an error in a change of substrate of 0.63 eV, against a bar of 0.40 and 1.31 for predicting no change", "least_change_taken_as_resolved": "0.65 eV"}, "hole barrier": {"bar": "missed, with an error in a change of substrate of 0.80 eV, against a bar of 0.40 and 1.71 for predicting no change", "least_change_taken_as_resolved": "0.8 eV"}}, "failed": {"a barrier's change between two metals on one substrate": "an error of 0.44 eV, against a bar of 0.40 and 0.38 for predicting no change", "work of separation": "an error in a change of 1.04 J/m², against a bar of 0.45 and 0.54 for predicting no change"}}, "known_limit": "Against measurements of liquid metals on crystals with a gap, this method's works of separation did worse than predicting no change. They are those of ideal, clean faces, and can be many times the measured ones, above all on diamond, SiC and nitrides.", "warnings": ["Nothing tests how far the two crystals would react in time, or whether this interface could be grown. Other faces, endings or oxygen contents can give very different values."], "caution": "Some of these results are doubtful; see the notes after them.", "substrate": {"formula": "KO", "space_group": "Cmce", "lattice_lengths_A": [6.664, 6.911, 6.423], "face": "(111)", "cells_in_the_ending": 1, "outer_planes_before_relaxing": "K, KO at 0.7 Å, O₂ at 1.3 Å, KO at 1.9 Å", "on_the_relaxed_bare_face": "each element's outermost atom lies at a depth of 0.0 Å for K and 0.6 Å for O", "hse06_gap_eV": 4.24, "r2scan_rvv10_gap_without_spin_orbit_coupling_eV": 2.93, "spin_orbit_coupling_included": false, "bare_ionisation_energy_eV": 3.02, "bare_electron_affinity_eV": -1.21}, "film": {"formula": "YCu5", "space_group": "P6/mmm", "lattice_lengths_A": [4.995, 4.995, 4.01], "face": "(10-10)", "cells_in_the_ending": 1, "outer_planes_before_relaxing": "YCu, Cu at 1.4 Å, Cu₂ at 2.2 Å, Cu at 2.9 Å", "on_the_relaxed_bare_face": "each element's outermost atom lies at a depth of 0.0 Å for Y and 0.1 Å for Cu", "note": "The lattice lengths are the unstrained crystal's, and the bare levels the strained film's.", "bare_work_function_eV": 3.43}, "fit": "2 cells of YCu₅(10-10) on 1 of KO(111), with [1-210] along [1-10], in 38.5 Å² and 76 atoms; the film is strained by +0.2% and −4.2% in the plane and +2.3% along its normal", "values": {"electron_barrier_eV": 1.74, "hole_barrier_eV": 2.5, "work_of_separation_J_per_m2": 2.55, "shortest_distance_across_A": 2.03, "interface_dipole_eV": 2.9}, "standard_errors": {}, "definitions": {"electron_barrier_eV": "The substrate's conduction edge less the Fermi level.", "hole_barrier_eV": "The Fermi level less the substrate's valence edge.", "work_of_separation_J_per_m2": "The energy to part the interface into two relaxed slabs, with the film still strained.", "shortest_distance_across_A": "The shortest distance between an atom of the substrate and one of the film.", "interface_dipole_eV": "How far joining raises the film's levels against the substrate's, from where a common vacuum level puts them."}, "search": ["the learned potential PET-MAD, with D3's dispersion, relaxed 32 placings of 2 pairs of endings, and has a work of separation of 2.65 J/m² for this one", "KO ends, before relaxing and in one cell of its face, in K, KO at 0.7 Å, O₂ at 1.3 Å, KO at 1.9 Å", "YCu₅ ends, before relaxing and in one cell of its face, in YCu, Cu at 1.4 Å, Cu₂ at 2.2 Å, Cu at 2.9 Å"], "other_endings": [], "bonding": "shortest distance across 2.03 Å (Cu–O, the film's atom first); contacts within 1.17 times their covalent radii and 0.7 Å of both atoms' shortest: Cu–O 2.6 per nm² at 2.03 Å, Y–O 10.4 per nm² at 2.16–2.33 Å, Cu–K 2.6 per nm² at 3.19 Å", "structure": {"cell_A": [[4.8, 0.0, 0.0], [-0.175, 8.017, 0.0], [0.0, 0.0, 44.8]], "symbols": "K K O O O O K K K K O O O O K K K K O O O O K K K K O O O O K K K K O O O O K K Cu Cu Cu Cu Y Cu Cu Cu Cu Cu Y Cu Cu Cu Cu Cu Y Cu Cu Cu Cu Cu Y Cu Cu Cu Cu Cu Y Cu Cu Cu Cu Cu Y Cu", "substrate_atoms": 40, "positions_from_the_learned_potential_A": [[3.81, 3.9, 6.6], [2.19, 7.41, 7.12], [1.42, 4.81, 7.16], [3.83, 1.53, 7.75], [4.71, 0.32, 7.89], [2.27, 5.03, 8.39], [1.42, 2.44, 8.42], [-0.1, 5.98, 9.11], [3.91, 1.01, 10.33], [2.34, 4.49, 11.02], [1.52, 1.94, 11.03], [3.83, 6.65, 11.55], [-0.08, 5.43, 11.7], [2.4, 2.13, 12.24], [1.42, 7.58, 12.24], [0.01, 3.06, 12.94], [3.91, 6.15, 14.16], [2.5, 1.62, 14.86], [1.52, 7.08, 14.87], [4.01, 3.78, 15.4], [0.09, 2.56, 15.55], [2.4, 7.28, 16.08], [1.6, 4.71, 16.08], [0.19, 0.18, 16.78], [4.09, 3.28, 18.01], [2.5, 6.77, 18.7], [1.7, 4.2, 18.71], [4.18, 0.91, 19.24], [0.04, 7.66, 19.4], [2.55, 4.43, 19.95], [1.77, 1.8, 19.88], [0.18, 5.3, 20.53], [4.21, 0.46, 21.76], [2.75, 3.8, 22.6], [1.86, 1.38, 22.43], [3.86, 6.03, 23.76], [0.1, 4.96, 23.84], [3.03, 3.34, 25.55], [1.56, 7.17, 23.68], [0.65, 2.39, 24.26], [3.61, 5.69, 38.2], [-0.06, 7.7, 37.5], [2.4, 7.7, 37.49], [1.21, 5.69, 37.01], [3.61, 5.7, 35.44], [1.17, 7.7, 35.38], [1.21, 5.7, 33.9], [2.37, 7.7, 33.22], [-0.03, 7.7, 33.22], [3.61, 5.7, 32.51], [1.2, 5.69, 30.97], [3.55, 7.67, 31.05], [3.57, 5.69, 29.38], [-0.07, 7.67, 28.89], [2.32, 7.72, 28.9], [1.26, 5.72, 28.0], [3.89, 5.3, 25.91], [1.06, 7.75, 26.76], [3.7, 1.69, 38.2], [0.03, 3.69, 37.5], [2.49, 3.69, 37.49], [1.3, 1.69, 37.01], [3.7, 1.69, 35.44], [1.26, 3.69, 35.38], [1.3, 1.69, 33.9], [2.46, 3.69, 33.22], [0.06, 3.69, 33.22], [3.7, 1.69, 32.51], [1.3, 1.65, 31.05], [3.7, 3.72, 31.03], [3.7, 1.7, 29.6], [-0.01, 3.73, 28.72], [2.37, 3.67, 29.02], [1.18, 1.69, 28.2], [3.53, 1.59, 26.75], [1.5, 3.7, 26.79]], "relaxed_positions_A": [[3.81, 3.9, 6.6], [2.19, 7.41, 7.12], [1.42, 4.81, 7.16], [3.83, 1.53, 7.75], [4.71, 0.32, 7.89], [2.27, 5.03, 8.39], [1.42, 2.44, 8.42], [-0.1, 5.98, 9.11], [3.91, 1.01, 10.33], [2.34, 4.49, 11.02], [1.52, 1.94, 11.03], [3.83, 6.65, 11.55], [-0.08, 5.43, 11.7], [2.4, 2.13, 12.24], [1.42, 7.58, 12.24], [0.01, 3.06, 12.94], [3.91, 6.15, 14.16], [2.5, 1.62, 14.86], [1.52, 7.08, 14.87], [4.01, 3.78, 15.4], [0.09, 2.56, 15.55], [2.4, 7.28, 16.08], [1.6, 4.71, 16.08], [0.19, 0.18, 16.78], [4.09, 3.28, 18.01], [2.5, 6.77, 18.7], [1.7, 4.2, 18.71], [4.18, 0.91, 19.24], [0.04, 7.67, 19.38], [2.56, 4.44, 19.93], [1.78, 1.8, 19.89], [0.19, 5.3, 20.6], [4.22, 0.43, 21.77], [2.74, 3.82, 22.62], [1.88, 1.39, 22.39], [3.85, 6.02, 23.71], [0.09, 4.95, 23.78], [3.04, 3.31, 25.56], [1.56, 7.18, 23.67], [0.67, 2.4, 24.24], [3.63, 5.72, 38.22], [-0.04, 7.73, 37.52], [2.42, 7.73, 37.52], [1.23, 5.72, 37.04], [3.63, 5.73, 35.47], [1.19, 7.73, 35.41], [1.23, 5.72, 33.93], [2.39, 7.73, 33.25], [-0.01, 7.73, 33.25], [3.63, 5.72, 32.53], [1.21, 5.68, 30.98], [3.57, 7.69, 31.07], [3.58, 5.7, 29.38], [-0.06, 7.68, 28.91], [2.34, 7.72, 28.91], [1.26, 5.73, 28.01], [3.89, 5.28, 25.86], [1.08, 7.76, 26.77], [3.72, 1.71, 38.22], [0.05, 3.72, 37.52], [2.51, 3.72, 37.52], [1.32, 1.71, 37.04], [3.72, 1.72, 35.47], [1.27, 3.72, 35.41], [1.32, 1.72, 33.93], [2.48, 3.72, 33.25], [0.08, 3.72, 33.25], [3.72, 1.72, 32.53], [1.31, 1.65, 31.09], [3.7, 3.74, 31.05], [3.72, 1.71, 29.63], [0.02, 3.74, 28.75], [2.41, 3.67, 29.01], [1.2, 1.69, 28.24], [3.56, 1.62, 26.79], [1.47, 3.68, 26.79]], "largest_force_eV_per_A": 0.052}, "notes_on_the_results": {"warnings": ["The joined cell has rearranged, moving an atom of O in KO by 2.5 Å, and another search could end elsewhere.", "The crystals have begun to react or mix, and the values include that. These atoms have lost at least half of their shortest bonds to their own crystal, and are bonded to the other: 1 O of KO (from O to Cu)."]}, "run_times": ["structure search with the learned potential PET-MAD and D3 (76 atoms): 199 s on 16 vCPUs (AMD EPYC).", "r²SCAN+rVV10 potentials and edges of a bulk crystal in our DFT code (8 atoms): 4 s on 16 vCPUs (AMD EPYC).", "HSE06 band edges of a bulk crystal in our DFT code (8 atoms): 7 s on 16 vCPUs (AMD EPYC).", "r²SCAN+rVV10 relaxation of a slab in our DFT code (76 atoms): 402 s on 16 vCPUs (AMD EPYC).", "r²SCAN+rVV10 single point of a slab in our DFT code, 3 runs (36 to 76 atoms): 48 to 184 s each on 16 vCPUs (AMD EPYC, Intel Xeon).", "r²SCAN+rVV10 relaxation of a slab in our DFT code, 2 runs (36 to 40 atoms): 46 to 54 s each on 16 vCPUs (AMD EPYC, Intel Xeon)."]}